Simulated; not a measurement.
{"series": "added HBr, on bare α-Al₂O₃(0001)", "what_changes": "the coverage", "about": "These values are gathered from the members' own records, and the series may have further members that aren't given here. A pair of members is compared in the methods that have both. The methods disagree on it if two put it in opposite orders, each by more than any stated margin, and it's otherwise too close to tell if one is within that margin. Signs are counted likewise. A percentage is null where the mean size is within the margin. Agreement between methods doesn't show that they're right.", "quantities": [{"quantity": "the mean energy of HBr(g) → HBr(surface, split or whole), in eV", "methods_and_checks": ["r²SCAN+rVV10, on the lowest structures that a search on learned potentials and DFT's relaxations found. A mean or a change counts from the starting surface. RPBE, rev-vdW-DF2 and HSE06 are single points on the r²SCAN+rVV10 structures and lattice, and of those only rev-vdW-DF2 has dispersion. The cell keeps the untreated lattice, so a modified layer can be strained. Energies have no zero-point, thermal or spin–orbit terms, and none is a barrier. These values haven't been checked against measurements."], "members": [{"member": "0.7 per nm², or 1/7 for each (1×1) cell of the unreconstructed face", "note": "The added atoms lie on the surface, and break none of its back bonds. Still whole: 0 of the 1 HBr.", "r²SCAN+rVV10": -2.25, "RPBE": -1.79, "rev-vdW-DF2": -2.06, "HSE06": -2.03}, {"member": "2.9 per nm², or 4/7 for each (1×1) cell of the unreconstructed face", "note": "The added atoms lie on the surface, and break none of its back bonds. Still whole: 0 of the 4 HBr. New bonds among the surface's own atoms: 3 Al–O.", "r²SCAN+rVV10": -2.19, "RPBE": -1.71, "rev-vdW-DF2": -2.01, "HSE06": -1.95}, {"member": "5.1 per nm², or 1 for each (1×1) cell of the unreconstructed face", "note": "The added atoms lie on the surface, and break none of its back bonds. Still whole: 0 of the 7 HBr.", "r²SCAN+rVV10": -2.11, "RPBE": -1.56, "rev-vdW-DF2": -1.94, "HSE06": -1.82}, {"member": "7.3 per nm², or 10/7 for each (1×1) cell of the unreconstructed face", "note": "Back bonds broken in the cell: 3. Added atoms that lie beneath a neighbour, other than H on N, O or a halogen: 2. Atoms other than H, N, O, S and halogens that lie over 1.2 Å from the starting places that they best match: 1 Al (up to 5.7 Å; 1 lifted by over 1.5 Å, and at most 4.4). Still whole: 1 of the 10 HBr.", "r²SCAN+rVV10": -1.58, "RPBE": -1.09, "rev-vdW-DF2": -1.44, "HSE06": -1.33}, {"member": "10.2 per nm², or 2 for each (1×1) cell of the unreconstructed face", "note": "Back bonds broken in the cell: 3. Added atoms that lie beneath a neighbour, other than H on N, O or a halogen: 2. Atoms other than H, N, O, S and halogens that lie over 1.2 Å from the starting places that they best match: 1 Al (up to 5.7 Å; 1 lifted by over 1.5 Å, and at most 4.4). Still whole: 5 of the 14 HBr.", "r²SCAN+rVV10": -1.2, "RPBE": -0.76, "rev-vdW-DF2": -1.09, "HSE06": -0.96}], "agreement": {"margin": 0.03, "all methods": {"on_each_member's_sign": {"agree": 5, "disagree": 0}, "on_each_pair's_order": {"agree": 10, "disagree": 0}}, "RPBE against r²SCAN+rVV10": {"on_each_member's_sign": {"agree": 5, "disagree": 0}, "on_each_pair's_order": {"agree": 10, "disagree": 0}, "mean_difference": 0.484, "mean_absolute_difference_as_percent_of_the_mean_size": 25.9, "mean_absolute_difference_in_changes_between_members_as_percent_of_their_mean_size": 9.2}, "rev-vdW-DF2 against r²SCAN+rVV10": {"on_each_member's_sign": {"agree": 5, "disagree": 0}, "on_each_pair's_order": {"agree": 10, "disagree": 0}, "mean_difference": 0.158, "mean_absolute_difference_as_percent_of_the_mean_size": 8.5, "mean_absolute_difference_in_changes_between_members_as_percent_of_their_mean_size": 7.4}, "HSE06 against r²SCAN+rVV10": {"on_each_member's_sign": {"agree": 5, "disagree": 0}, "on_each_pair's_order": {"agree": 10, "disagree": 0}, "mean_difference": 0.248, "mean_absolute_difference_as_percent_of_the_mean_size": 13.3, "mean_absolute_difference_in_changes_between_members_as_percent_of_their_mean_size": 5.5}}}, {"quantity": "the rise of the vacuum level over the slab's inside, in eV", "methods_and_checks": [{"for": ["0.7 per nm², or 1/7 for each (1×1) cell of the unreconstructed face", "2.9 per nm², or 4/7 for each (1×1) cell of the unreconstructed face", "5.1 per nm², or 1 for each (1×1) cell of the unreconstructed face"], "about": "r²SCAN+rVV10, on the lowest structures that a search on learned potentials and DFT's relaxations found. A mean or a change counts from the starting surface. RPBE, rev-vdW-DF2 and HSE06 are single points on the r²SCAN+rVV10 structures and lattice, and of those only rev-vdW-DF2 has dispersion. The cell keeps the untreated lattice, so a modified layer can be strained. Energies have no zero-point, thermal or spin–orbit terms, and none is a barrier. These values haven't been checked against measurements."}, {"for": ["7.3 per nm², or 10/7 for each (1×1) cell of the unreconstructed face", "10.2 per nm², or 2 for each (1×1) cell of the unreconstructed face"], "about": "r²SCAN+rVV10, on the lowest structures that a search on learned potentials and DFT's relaxations found. A mean or a change counts from the starting surface. RPBE, rev-vdW-DF2 and HSE06 are single points on the r²SCAN+rVV10 structures and lattice, and of those only rev-vdW-DF2 has dispersion. The cell keeps the untreated lattice, so a modified layer can be strained. Energies have no zero-point, thermal or spin–orbit terms, and none is a barrier. These values haven't been checked against measurements. A rebuilt layer's shift of levels depends on the structure that its search ended in, which all the methods share. In 76 such layers a second search moved it by a mean 22% (0.24 eV) in r²SCAN+rVV10, and by up to 2 eV, with a change of sign. It moved 78 plain overlayers' shifts by a mean 4%, and seven of those by 0.05 to 0.5 eV."}], "members": [{"member": "0.7 per nm², or 1/7 for each (1×1) cell of the unreconstructed face", "r²SCAN+rVV10": 0.69, "RPBE": 0.69, "rev-vdW-DF2": 0.66, "HSE06": 0.71}, {"member": "2.9 per nm², or 4/7 for each (1×1) cell of the unreconstructed face", "r²SCAN+rVV10": 1.98, "RPBE": 1.94, "rev-vdW-DF2": 1.84, "HSE06": 2.03}, {"member": "5.1 per nm², or 1 for each (1×1) cell of the unreconstructed face", "r²SCAN+rVV10": 2.33, "RPBE": 2.28, "rev-vdW-DF2": 2.12, "HSE06": 2.39}, {"member": "7.3 per nm², or 10/7 for each (1×1) cell of the unreconstructed face", "r²SCAN+rVV10": 2.37, "RPBE": 2.33, "rev-vdW-DF2": 2.17, "HSE06": 2.44}, {"member": "10.2 per nm², or 2 for each (1×1) cell of the unreconstructed face", "r²SCAN+rVV10": 2.6, "RPBE": 2.56, "rev-vdW-DF2": 2.39, "HSE06": 2.67}], "agreement": {"margin": 0.03, "all methods": {"on_each_member's_sign": {"agree": 5, "disagree": 0}, "on_each_pair's_order": {"agree": 10, "disagree": 0}}, "RPBE against r²SCAN+rVV10": {"on_each_member's_sign": {"agree": 5, "disagree": 0}, "on_each_pair's_order": {"agree": 10, "disagree": 0}, "mean_difference": -0.034, "mean_absolute_difference_as_percent_of_the_mean_size": 1.7, "mean_absolute_difference_in_changes_between_members_as_percent_of_their_mean_size": 2.4}, "rev-vdW-DF2 against r²SCAN+rVV10": {"on_each_member's_sign": {"agree": 5, "disagree": 0}, "on_each_pair's_order": {"agree": 10, "disagree": 0}, "mean_difference": -0.158, "mean_absolute_difference_as_percent_of_the_mean_size": 7.9, "mean_absolute_difference_in_changes_between_members_as_percent_of_their_mean_size": 10.2}, "HSE06 against r²SCAN+rVV10": {"on_each_member's_sign": {"agree": 5, "disagree": 0}, "on_each_pair's_order": {"agree": 10, "disagree": 0}, "mean_difference": 0.054, "mean_absolute_difference_as_percent_of_the_mean_size": 2.7, "mean_absolute_difference_in_changes_between_members_as_percent_of_their_mean_size": 2.9}}}, {"quantity": "the energy to take off AlBr₃(g), in eV", "methods_and_checks": ["r²SCAN+rVV10. Each value is one local removal from the lowest structure that a search found, with ligands from within 5 Å. What stays behind was only relaxed, so a value is an upper bound, and can jump by several eV between members with the atom that was within reach and how well its hole heals. All the methods share those structures, so their agreement doesn't make such a jump a trend in etching. None has been checked against a measurement. RPBE, rev-vdW-DF2 and HSE06 are single points on the r²SCAN+rVV10 structures and lattice, and of those only rev-vdW-DF2 has dispersion. The cell keeps the untreated lattice, so a modified layer can be strained. Energies have no zero-point, thermal or spin–orbit terms, and none is a barrier."], "members": [{"member": "2.9 per nm², or 4/7 for each (1×1) cell of the unreconstructed face", "note": "Bonds cut: 6 Al–O and 3 Al–Br. It had none of its 3 ligands, and took 3 from other atoms.", "r²SCAN+rVV10": 7.36, "RPBE": 6.1, "rev-vdW-DF2": 7.09, "HSE06": 6.44}, {"member": "5.1 per nm², or 1 for each (1×1) cell of the unreconstructed face", "note": "Bonds cut: 3 Al–O and 2 Al–Br. It had 1 of its 3 ligands, and took 2 from other atoms.", "r²SCAN+rVV10": 6.59, "RPBE": 4.77, "rev-vdW-DF2": 6.21, "HSE06": 5.47}, {"member": "7.3 per nm², or 10/7 for each (1×1) cell of the unreconstructed face", "note": "Bonds cut: 1 Al–Br. It had 3 of its 3 ligands already.", "r²SCAN+rVV10": 1.04, "RPBE": -0.11, "rev-vdW-DF2": 0.89, "HSE06": 0.41}, {"member": "10.2 per nm², or 2 for each (1×1) cell of the unreconstructed face", "note": "Bonds cut: 1 Al–Br. It had 3 of its 3 ligands already.", "r²SCAN+rVV10": 1.25, "RPBE": -0.18, "rev-vdW-DF2": 1.1, "HSE06": 0.44}], "agreement": {"margin": 0.03, "all methods": {"on_each_member's_sign": {"agree": 2, "disagree": 2}, "on_each_pair's_order": {"agree": 5, "disagree": 1}}, "RPBE against r²SCAN+rVV10": {"on_each_member's_sign": {"agree": 2, "disagree": 2}, "on_each_pair's_order": {"agree": 5, "disagree": 1}, "mean_difference": -1.42, "mean_absolute_difference_as_percent_of_the_mean_size": 34.9, "mean_absolute_difference_in_changes_between_members_as_percent_of_their_mean_size": 9.0}, "rev-vdW-DF2 against r²SCAN+rVV10": {"on_each_member's_sign": {"agree": 4, "disagree": 0}, "on_each_pair's_order": {"agree": 6, "disagree": 0}, "mean_difference": -0.238, "mean_absolute_difference_as_percent_of_the_mean_size": 5.8, "mean_absolute_difference_in_changes_between_members_as_percent_of_their_mean_size": 3.3}, "HSE06 against r²SCAN+rVV10": {"on_each_member's_sign": {"agree": 4, "disagree": 0}, "on_each_pair's_order": {"agree": 5, "disagree": 0, "too_close_to_tell": 1}, "mean_difference": -0.87, "mean_absolute_difference_as_percent_of_the_mean_size": 21.4, "mean_absolute_difference_in_changes_between_members_as_percent_of_their_mean_size": 6.5}}}, {"quantity": "the energy to take off H₂O(g), in eV", "methods_and_checks": ["r²SCAN+rVV10. Each value is one local removal from the lowest structure that a search found, with ligands from within 5 Å. What stays behind was only relaxed, so a value is an upper bound, and can jump by several eV between members with the atom that was within reach and how well its hole heals. All the methods share those structures, so their agreement doesn't make such a jump a trend in etching. None has been checked against a measurement. RPBE, rev-vdW-DF2 and HSE06 are single points on the r²SCAN+rVV10 structures and lattice, and of those only rev-vdW-DF2 has dispersion. The cell keeps the untreated lattice, so a modified layer can be strained. Energies have no zero-point, thermal or spin–orbit terms, and none is a barrier."], "members": [{"member": "2.9 per nm², or 4/7 for each (1×1) cell of the unreconstructed face", "note": "Bonds cut: 3 Al–O and 2 O–H. It had none of its 2 ligands, and took 2 from other atoms.", "r²SCAN+rVV10": 2.97, "RPBE": 1.65, "rev-vdW-DF2": 2.6, "HSE06": 2.44}, {"member": "5.1 per nm², or 1 for each (1×1) cell of the unreconstructed face", "note": "Bonds cut: 3 Al–O and 2 O–H. It had none of its 2 ligands, and took 2 from other atoms.", "r²SCAN+rVV10": 2.73, "RPBE": 1.47, "rev-vdW-DF2": 2.38, "HSE06": 2.22}, {"member": "7.3 per nm², or 10/7 for each (1×1) cell of the unreconstructed face", "note": "Bonds cut: 2 Al–O and 1 O–H. It had 1 of its 2 ligands, and took 1 from other atoms.", "r²SCAN+rVV10": 2.24, "RPBE": 1.5, "rev-vdW-DF2": 2.02, "HSE06": 1.99}, {"member": "10.2 per nm², or 2 for each (1×1) cell of the unreconstructed face", "note": "Bonds cut: 2 Al–O and 1 O–H. It had 1 of its 2 ligands, and took 1 from other atoms. With the rest in its lowest known form it would be 1.96 eV in r²SCAN+rVV10.", "r²SCAN+rVV10": 2.26, "RPBE": 1.47, "rev-vdW-DF2": 2.03, "HSE06": 1.97}], "agreement": {"margin": 0.03, "all methods": {"on_each_member's_sign": {"agree": 4, "disagree": 0}, "on_each_pair's_order": {"agree": 3, "disagree": 0, "too_close_to_tell": 3}}, "RPBE against r²SCAN+rVV10": {"on_each_member's_sign": {"agree": 4, "disagree": 0}, "on_each_pair's_order": {"agree": 3, "disagree": 0, "too_close_to_tell": 3}, "mean_difference": -1.03, "mean_absolute_difference_as_percent_of_the_mean_size": 40.3, "mean_absolute_difference_in_changes_between_members_as_percent_of_their_mean_size": 83.1}, "rev-vdW-DF2 against r²SCAN+rVV10": {"on_each_member's_sign": {"agree": 4, "disagree": 0}, "on_each_pair's_order": {"agree": 5, "disagree": 0, "too_close_to_tell": 1}, "mean_difference": -0.293, "mean_absolute_difference_as_percent_of_the_mean_size": 11.5, "mean_absolute_difference_in_changes_between_members_as_percent_of_their_mean_size": 21.4}, "HSE06 against r²SCAN+rVV10": {"on_each_member's_sign": {"agree": 4, "disagree": 0}, "on_each_pair's_order": {"agree": 5, "disagree": 0, "too_close_to_tell": 1}, "mean_difference": -0.395, "mean_absolute_difference_as_percent_of_the_mean_size": 15.5, "mean_absolute_difference_in_changes_between_members_as_percent_of_their_mean_size": 39.8}}}]}